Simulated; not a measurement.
{"material": "Cmc2₁ Si₂N₂O(110) on R-3c TeO₃(01-12)", "family": "junctions of semiconductors and insulators", "design": {"substrate": "TeO3", "film": "Si2N2O", "fit": 1}, "method": "One abrupt interface between two stoichiometric slabs in vacuum, at 0 K, with the film strained to the substrate. Indices are on the axes of each space group's standard setting. Each crystal was relaxed beforehand in r²SCAN+rVV10 in VASP. The learned potential PET-MAD ranked its faces and endings, and with D3 chose the arrangement, and but for magnetic metals and some other magnets set the film's thinning and inner displacements and each slab's far face, which DFT holds as they are. r²SCAN+rVV10 in our DFT code (PAW, 480 eV, dipole correction) relaxed up to 6 Å on each side of the interface, and the same atoms of each slab alone, for up to three pairs of endings. The values are those of the pair with the highest work of separation less the cost of its two cuts, which is the potential's less what the bare slabs gain in DFT. Band edges are those of the unstrained bulk crystals in HSE06, plus any spin–orbit shift from r²SCAN in VASP, lined up by the atoms' potentials in each slab's middle, and followed to the interface along any field there.", "check_against_measurements": {"summary": "The valence offsets were compared with published measurements on 103 pairs, whatever face was measured, and the conduction offsets on 40, many of them derived from measured gaps. They were 0.91 and 0.93 eV off (root mean square). Half of the valence offsets were within 0.38 eV, but 19 missed by over 1 eV, and the worst by 3.9 eV. Sorted afterwards, those with a face that is said to be made neutral by a partly filled plane, or with a warning of a field, did no better than predicting no change, and those with a gap of over 6 eV were about 1.2 eV off. The work and the dipole are unchecked. About a fifth of the library was added after this comparison: most of its magnets, ordered alloys and semimetals, every crystal of over 24 atoms, and those with Pr, Nd or a noble gas.", "properties": {"valence offset": {"bar": "missed, with a mean error in a change of 0.92 eV, against a bar of 0.35 and 1.76 for predicting no change", "least_change_taken_as_resolved": "0.95 eV"}, "conduction offset": {"bar": "missed, with a mean error in a change of 0.70 eV, against a bar of 0.35 and 1.42 for predicting no change", "least_change_taken_as_resolved": "0.95 eV"}}}, "known_limit": "Our DFT code often warns that a k-mesh, which is shifted off Γ, lacks the crystal's symmetry. For 107 bulk crystals with that warning, the HSE06 gaps were within 0.1 eV of VASP's. Its effect on the slabs is untested.", "warnings": ["Nothing tests how far the two crystals would react in time, or whether this interface could be grown. Other faces, endings or oxygen contents can give very different values."], "caution": "Some of these results are doubtful; see the notes after them.", "substrate": {"formula": "TeO3", "space_group": "R-3c", "lattice_lengths_A": [4.883, 4.883, 13.041], "face": "(01-12)", "cells_in_the_ending": 1, "outer_planes_before_relaxing": "O, O₂ at 1.3 Å, Te₂ at 1.8 Å, O₂ at 2.3 Å (the cut goes through a plane of O₂, and leaves it partly filled, with O)", "on_the_relaxed_bare_face": "each element's outermost atom lies at a depth of 0.0 Å for O and 1.7 Å for Te", "hse06_gap_eV": 3.15, "r2scan_rvv10_gap_without_spin_orbit_coupling_eV": 2.13, "spin_orbit_coupling_included": true, "bare_ionisation_energy_eV": 11.16, "bare_electron_affinity_eV": 8.01}, "film": {"formula": "Si2N2O", "space_group": "Cmc2_1", "lattice_lengths_A": [8.874, 5.489, 4.849], "face": "(110)", "cells_in_the_ending": 1, "outer_planes_before_relaxing": "SiN, O at 0.6 Å, N at 1.2 Å, Si₂ at 1.6 Å", "on_the_relaxed_bare_face": "each element's outermost atom lies at a depth of 0.0 Å for N, 0.4 Å for Si and 0.5 Å for O", "note": "The lattice lengths are the unstrained crystal's, and the bare levels the strained film's.", "hse06_gap_eV": 6.65, "r2scan_rvv10_gap_without_spin_orbit_coupling_eV": 5.54, "spin_orbit_coupling_included": false, "bare_ionisation_energy_eV": 7.82, "bare_electron_affinity_eV": 1.17}, "fit": "1 cell of Si₂N₂O(110) on 1 of TeO₃(01-12), with [001] along [2-1-10], in 25.3 Å² and 88 atoms; the film is strained by +0.7% and −0.7% in the plane and +0.0% along its normal", "values": {"valence_offset_eV": 0.58, "conduction_offset_eV": 4.08, "work_of_separation_J_per_m2": 2.68, "shortest_distance_across_A": 1.44, "interface_dipole_eV": -2.75, "alignment": "staggered (type II), with the lower conduction edge in TeO₃ and the higher valence edge in Si₂N₂O"}, "standard_errors": {}, "definitions": {"valence_offset_eV": "The film's valence edge less the substrate's.", "conduction_offset_eV": "The film's conduction edge less the substrate's.", "work_of_separation_J_per_m2": "The energy to part the interface into two relaxed slabs, with the film still strained.", "shortest_distance_across_A": "The shortest distance between an atom of the substrate and one of the film.", "interface_dipole_eV": "How far joining raises the film's levels against the substrate's, from where a common vacuum level puts them."}, "search": ["the learned potential PET-MAD, with D3's dispersion, relaxed 32 placings, and has a work of separation of 2.83 J/m² for this one", "TeO₃ ends, before relaxing and in one cell of its face, in O, O₂ at 1.3 Å, Te₂ at 1.8 Å, O₂ at 2.3 Å (the cut goes through a plane of O₂, and leaves it partly filled, with O)", "Si₂N₂O ends, before relaxing and in one cell of its face, in SiN, O at 0.6 Å, N at 1.2 Å, Si₂ at 1.6 Å"], "other_endings": [], "bonding": "shortest distance across 1.44 Å (N–O, the film's atom first); contacts within 1.17 times their covalent radii and 0.7 Å of both atoms' shortest: N–O 4.0 per nm² at 1.44 Å, Si–O 4.0 per nm² at 1.66 Å", "structure": {"cell_A": [[4.883, 0.0, 0.0], [0.0, 5.181, 0.0], [0.0, 0.0, 53.76]], "symbols": "O O O Te Te O O O O O O Te Te O O O O O O Te Te O O O O O O Te Te O O O O O O Te Te O O O O O O Te Te O O O N Si O N Si Si N O Si N N Si O N Si Si N O Si N N Si O N Si Si N O Si N N Si O N Si Si N O Si N", "substrate_atoms": 48, "positions_from_the_learned_potential_A": [[1.81, 4.13, 7.26], [4.14, 5.04, 8.53], [3.47, 2.42, 8.43], [2.45, 4.05, 8.93], [4.87, 1.45, 9.28], [0.91, 3.06, 9.66], [1.65, 0.57, 9.56], [4.09, 1.29, 10.96], [3.14, 3.9, 10.8], [1.57, 2.1, 12.14], [0.86, 4.71, 12.12], [0.0, 1.15, 12.71], [2.44, 3.75, 12.63], [3.32, 0.19, 13.19], [4.01, 2.78, 13.19], [1.76, 3.6, 14.46], [0.69, 1.01, 14.46], [4.01, 4.43, 15.74], [3.32, 1.84, 15.74], [2.44, 3.46, 16.24], [0.0, 0.87, 16.24], [0.88, 2.49, 16.74], [1.56, 5.08, 16.74], [4.2, 0.72, 18.01], [3.13, 3.31, 18.01], [1.56, 1.55, 19.29], [0.88, 4.14, 19.29], [0.0, 0.58, 19.78], [2.44, 3.17, 19.78], [3.32, 4.79, 20.28], [4.01, 2.2, 20.28], [1.76, 3.02, 21.56], [0.69, 0.43, 21.56], [4.01, 3.85, 22.83], [3.32, 1.26, 22.83], [2.44, 2.89, 23.35], [0.01, 0.29, 23.33], [0.87, 1.93, 23.88], [1.59, 4.53, 23.86], [4.16, 0.17, 25.12], [3.16, 2.8, 25.19], [1.79, 0.73, 26.2], [0.79, 3.46, 26.27], [0.17, 5.14, 26.79], [2.42, 2.41, 26.91], [3.51, 4.33, 27.77], [4.29, 1.56, 27.41], [1.11, 4.99, 28.62], [2.94, 3.15, 46.5], [1.43, 2.81, 46.09], [0.85, 1.33, 45.98], [0.47, 3.95, 45.36], [3.65, 3.73, 45.11], [1.24, 0.21, 44.82], [2.92, 0.04, 44.54], [3.47, 2.66, 43.86], [3.68, 1.11, 43.42], [0.48, 0.72, 43.36], [2.92, 0.92, 41.88], [1.24, 0.55, 41.82], [0.98, 4.22, 41.29], [0.48, 1.64, 40.72], [3.68, 1.42, 40.41], [1.24, 3.08, 40.17], [2.92, 2.86, 39.86], [3.42, 0.27, 39.29], [3.68, 3.95, 38.76], [0.48, 3.57, 38.69], [2.92, 3.79, 37.22], [1.24, 3.42, 37.16], [0.98, 1.91, 36.63], [0.48, 4.51, 36.06], [3.68, 4.28, 35.75], [1.24, 0.77, 35.5], [2.92, 0.54, 35.19], [3.42, 3.14, 34.62], [3.68, 1.63, 34.08], [0.47, 1.24, 34.03], [2.91, 1.49, 32.56], [1.25, 1.03, 32.5], [1.12, 4.65, 32.08], [0.46, 2.09, 31.38], [3.67, 1.88, 31.05], [1.26, 3.54, 30.89], [2.89, 3.29, 30.42], [3.31, 0.71, 30.01], [3.66, 4.43, 29.41], [0.43, 4.08, 29.51]], "relaxed_positions_A": [[1.81, 4.13, 7.26], [4.14, 5.04, 8.53], [3.47, 2.42, 8.43], [2.45, 4.05, 8.93], [4.87, 1.45, 9.28], [0.91, 3.06, 9.66], [1.65, 0.57, 9.56], [4.09, 1.29, 10.96], [3.14, 3.9, 10.8], [1.57, 2.1, 12.14], [0.86, 4.71, 12.12], [0.0, 1.15, 12.71], [2.44, 3.75, 12.63], [3.32, 0.19, 13.19], [4.01, 2.78, 13.19], [1.76, 3.6, 14.46], [0.69, 1.01, 14.46], [4.01, 4.43, 15.74], [3.32, 1.84, 15.74], [2.44, 3.46, 16.24], [0.0, 0.87, 16.24], [0.88, 2.49, 16.74], [1.56, 5.08, 16.74], [4.2, 0.72, 18.01], [3.13, 3.31, 18.01], [1.56, 1.55, 19.29], [0.88, 4.14, 19.29], [0.0, 0.58, 19.78], [2.44, 3.17, 19.78], [3.32, 4.79, 20.28], [4.01, 2.2, 20.28], [1.76, 3.02, 21.56], [0.69, 0.43, 21.56], [4.01, 3.85, 22.83], [3.32, 1.26, 22.83], [2.45, 2.88, 23.35], [-0.0, 0.29, 23.33], [0.87, 1.91, 23.84], [1.58, 4.51, 23.82], [4.18, 0.16, 25.1], [3.14, 2.79, 25.17], [1.78, 0.74, 26.18], [0.79, 3.46, 26.23], [0.18, 5.12, 26.78], [2.41, 2.39, 26.9], [3.52, 4.34, 27.74], [4.29, 1.56, 27.35], [1.13, 4.98, 28.58], [2.92, 3.18, 46.49], [1.41, 2.84, 46.08], [0.82, 1.36, 45.97], [0.44, 3.98, 45.34], [3.63, 3.76, 45.1], [1.21, 0.24, 44.81], [2.9, 0.07, 44.53], [3.44, 2.69, 43.85], [3.66, 1.14, 43.41], [0.46, 0.75, 43.35], [2.9, 0.95, 41.87], [1.22, 0.58, 41.81], [0.96, 4.25, 41.28], [0.45, 1.67, 40.71], [3.66, 1.45, 40.4], [1.22, 3.11, 40.16], [2.9, 2.89, 39.85], [3.4, 0.3, 39.28], [3.66, 3.98, 38.75], [0.46, 3.6, 38.68], [2.9, 3.82, 37.21], [1.22, 3.45, 37.15], [0.96, 1.94, 36.61], [0.45, 4.54, 36.05], [3.66, 4.31, 35.74], [1.22, 0.8, 35.49], [2.9, 0.57, 35.18], [3.4, 3.17, 34.61], [3.66, 1.66, 34.08], [0.46, 1.28, 34.01], [2.9, 1.51, 32.53], [1.23, 1.06, 32.49], [1.1, 4.67, 32.09], [0.45, 2.11, 31.35], [3.65, 1.91, 31.03], [1.24, 3.58, 30.88], [2.88, 3.33, 30.41], [3.29, 0.76, 29.95], [3.63, 4.47, 29.4], [0.41, 4.13, 29.51]], "largest_force_eV_per_A": 0.075}, "notes_on_the_results": {"warnings": ["Alone, the slab of TeO₃ has states deep in its gap, as a face that isn't fully reconstructed does. Its bare levels, the dipole and the work may therefore be far from a real surface's, and so may the line-up where the crystals hardly bond."]}, "run_times": ["structure search with the learned potential PET-MAD and D3 (88 atoms): 200 s on 16 vCPUs (AMD EPYC).", "r²SCAN+rVV10 potentials and edges of a bulk crystal in our DFT code, 2 runs (8 to 10 atoms): 7 to 12 s each on 16 vCPUs (AMD EPYC, Intel Xeon).", "HSE06 band edges of a bulk crystal in our DFT code, 2 runs (8 to 10 atoms): 7 to 11 s each on 16 vCPUs (AMD EPYC).", "r²SCAN+rVV10 relaxation of a slab in our DFT code, 3 runs (40 to 88 atoms): 30 to 394 s each on 16 vCPUs (AMD EPYC, Intel Xeon).", "r²SCAN+rVV10 single point of a slab in our DFT code, 3 runs (40 to 88 atoms): 13 to 46 s each on 16 vCPUs (AMD EPYC)."]}